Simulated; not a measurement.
{"film": "amorphous In–W oxide (In:W = 5:1)", "defect": "an oxygen vacancy", "series": "Oxygen vacancies in amorphous In–W oxide (In:W = 5:1), from site to site", "method": "Plane-wave PAW DFT in our DFT code, at the one k-point (¼, ¼, ¼) and at the film's own fixed lattice. r²SCAN found the structures, with the middle of a smooth cutoff at 330 eV in the searches and then at 540 eV. HSE06, DD-PBE0 and HISS are single points at those structures, at 510 eV. DD-PBE0 has 1/ε∞ = 0.258 of exact exchange, by the film's calculated ε∞, and HISS is a double range-separated hybrid. An even number of electrons was relaxed without spin, and then tested for a lower magnetic state in r²SCAN, but in the hybrids' single points only at saddles with a narrow gap, and where W has about a fifth or more of r²SCAN's highest filled level. \"HSE06, relaxed\" is no single point, but has each structure converged again in HSE06. At each charge DFT relaxed starting structures about the site, and for a full shell that stayed there a learned potential proposed more. The lowest form at the site was taken, which needn't be the lowest in the cell. Where hops were searched, it then settled, step by step, into any lower minimum that it reaches with its electrons kept, either over less than 0.2 eV or, if that minimum is no hop away, by a way no higher than its lowest hop. Values are for the settled form unless they say otherwise. No search was made for single electrons on one or two W ions, which r²SCAN may not hold. A vacancy lies at that O site of the perfect film which is left over when all O are matched to those by the least movement, so it can move while trapped electrons stay on some of the same metals. An ionised one often settles at another site, and its main level then includes that move. Annealing, which wasn't done, would let an ionised one find lower sites and the glass close up further about it, and so raise its levels. Where no other start held two electrons, some moved metals or an O by 1 to 3 Å to make room for them, and how fast such a form arises is unknown. A hop moves an O or H by over 1.5 Å to another site, or changes what an H is bonded to. It keeps any trapped electrons at every minimum and saddle on its way, and in r²SCAN has a barrier back of at least 0.15 eV. Its barrier is r²SCAN's highest saddle over the start, with no zero-point energy or correction for images. Where it has several, those within 0.1 eV of that one were tested too, and some lower ones, as where its prefactor is large. Its rate adds the waiting time over any of them that lengthens the wait by a quarter or more in some method. An untested one may still be the slowest. A rate is along that one way, and counts no time in any minimum but the start. A hop's end may fall further. A single hop may be undone, so these aren't the activation energies of diffusion. Climbing-image nudged elastic bands (NEBs) ran towards the likeliest neighbouring minima. A saddle was sought at each hump, and any that converged was relaxed down both sides, until saddles, or NEBs with no hump, joined the two ends, or a few rounds had run. The lowest hops found are given, with each sort of end in turn. Rates are from harmonic transition-state theory with quantum modes and no thermal expansion, times Skodje and Truhlar's tunnelling factor for a parabolic barrier. A prefactor is one saddle's rate divided by exp(−barrier/kT), so it includes the zero-point energy, which the barrier leaves out. Every method's rate has r²SCAN's prefactor, in which any other mode within 15 cm⁻¹ of zero counts as 15. The modes are the whole cell's, at the lower cutoff. Structures and charges are r²SCAN's. A metal counts as bonded to O and to H within 2.65 and 2.45 Å for In and 2.55 and 2.25 Å for W. A bond to O is broken or made if it passes that by 0.15 Å on both sides. Coordinates are in Å from the O, the vacant site, the H or the middle of two H.", "film's_making": "The film is modelled by 6 cubic and periodic cells of 165 atoms, with no surface and no hydrogen of their own. They're fully oxidised (In at +3, W at +6), so no cation dopes them, and they have no carriers. A learned potential cooled each from a melt, at 30 K/ps from 1,900 to 700 K, at no pressure. Its cations began mixed at random, and cells so small can't show whether they would separate. r²SCAN relaxed the cells to zero pressure, though a cube keeps a shear stress, mostly of 1 to 2 GPa, and aged them: it put a vacancy (neutral, and +2) or a proton at each O, or a hydride beside each metal atom, relaxed, undid that and relaxed again, and kept forms that were over 0.04 eV lower with no O–O or metal–metal bond. A wider search can still find lower ones. A sputtered or ALD film isn't made so, and its structure may differ.", "known_errors": "A random sample of defects was repeated, across some tens of amorphous oxides of In or Sn with various other cations. At the same structures, 55 r²SCAN barriers differed in VASP by 0.04 eV (root mean square; 5% of their mean). Against the RPA at the same structures, 227 barriers differed by 14% of their mean in r²SCAN, 8% in HSE06, 7% in DD-PBE0 and 18% in HISS (root mean squares). On average r²SCAN's were 7% lower, and HISS's 7% higher. The following tests are of the same methods in amorphous In–Ga–Zn oxides, and not in this film. At 34 sites r²SCAN's search was repeated with twice the effort and another seed. Of their 50 lowest barriers, 37 stayed within 0.05 eV. The rest moved by a median of 24%, and three several-fold, mostly as the defect began in another form. At the full cutoff and with opposite finite differences, 12 hops' r²SCAN prefactors moved by 0.08 of a decade (root mean square; 20%), but the harmonic approximation itself wasn't tested. Converged again in cells eight times as large, in r²SCAN at the lower cutoff, 61 barriers moved by 0.10 eV (root mean square; 12% of their mean), and most where the defect rearranges the film widely. Nine more had saddles whose filled level lay over r²SCAN's conduction edge or within 0.3 eV of it, and at least four of those ionised. Even with their electrons kept at the defect, the nine fell by 25% on average (17% in HSE06 at those structures), and two by over 75%. ", "lab_check": "Nothing that this method gives for defects in this film has been checked against measurements. Against six measured amorphous oxides with Sn or Mg, HSE06's gaps were on average 31% too narrow, and HISS's and DD-PBE0's 12 and 15% off (root mean squares). What follows is of the same method in oxides of In, Ga and Zn alone. We found no measured barrier or rate that is known to be this defect's, so these values are unchecked. Models of films' anneals and transistors' drift that were built on like calculations have missed their tests against measurements.", "cell": {"atoms": "In50 W10 O105", "side_Å": 13.11, "film's_density_g/cm³": 6.73}, "site": "cell 1, site 85 (InW), an O that was chosen at random, apart from its cell's others", "charges": [{"charge": "+2", "start": {"vacant_O_site_in_the_perfect_film,_which_isn't_the_chosen_one": {"its_metals_(and_how_many_O_each_has)": "W at 1.81 Å (5 O), In at 2.04 Å (5 O)", "Bader_charge_e": -1.13, "electron's_potential_energy_over_the_mean_at_O_eV": 0.24}}, "search": "25 relaxations at neighbouring places, 58 NEBs and 78 saddles", "hops": [{"hop": "the vacancy moves", "saddles_on_the_way": 5, "at_the_highest": "a rearrangement on the way", "film's_change": {"furthest_move": "O by 3.03 Å", "move_over_0.5_Å": "3 O", "bonds_broken": "4 In–O", "bonds_made": "4 In–O"}, "saddle": {"its_unstable_mode_moves_most": "O", "moving_O's_metals": "In at 2.05 Å (5 O), In at 2.20 Å (5 O), In at 2.54 Å (6 O)", "atoms_within_3.5_Å_of_the_moving_O_xyz": "O 0.00 0.00 0.00; In -0.18 1.69 1.15; In -0.07 -1.78 -1.28; In -1.75 1.01 -1.54; In 1.97 -1.33 1.17; O 0.63 -0.57 -2.87; O -1.98 -1.09 -1.97; O 0.23 -2.47 1.69; O -1.04 0.60 2.87; O 1.92 -2.35 -0.71; O -1.54 2.78 -0.13; O -3.26 0.39 -0.15; O -0.31 2.34 -2.39; In -1.09 -1.44 2.88; O 0.90 3.37 0.07", "imaginary_wavenumber_cm⁻¹": 120}, "end": {"metals_about_the_emptied_site": "InW"}, "end_over_the_start_eV": {"r²SCAN": 0.22, "HSE06": 0.14, "DD-PBE0": 0.15, "HISS": 0.12}, "barrier_eV": {"r²SCAN": 0.37, "HSE06": 0.45, "DD-PBE0": 0.46, "HISS": 0.49}, "barrier's_range_across_methods": {"eV": 0.11, "percent_of_their_mean": 26}, "zero-point_change_eV": -0.03, "other_saddles_that_slow_it": [{"over_r²SCAN's_highest_eV": {"r²SCAN": -0.03, "HSE06": -0.21, "DD-PBE0": -0.21, "HISS": -0.33}, "imaginary_wavenumber_cm⁻¹": 38, "zero-point_change_eV": 0.02, "prefactor_THz": {"100 °C": 2.0, "250 °C": 2.3, "400 °C": 2.5}}, {"over_r²SCAN's_highest_eV": {"r²SCAN": -0.04, "HSE06": -0.07, "DD-PBE0": -0.07, "HISS": -0.12}, "imaginary_wavenumber_cm⁻¹": 89, "zero-point_change_eV": -0.01, "prefactor_THz": {"100 °C": 1.5, "250 °C": 1.4, "400 °C": 1.4}}, {"over_r²SCAN's_highest_eV": {"r²SCAN": -0.04, "HSE06": -0.22, "DD-PBE0": -0.22, "HISS": -0.31}, "imaginary_wavenumber_cm⁻¹": 48, "zero-point_change_eV": 0.02, "prefactor_THz": {"100 °C": 1.6, "250 °C": 1.8, "400 °C": 1.9}}], "rates": {"100 °C": {"prefactor_THz": 21.0, "log10_of_the_rate_per_second": {"r²SCAN": 7.1, "HSE06": 6.8, "DD-PBE0": 6.7, "HISS": 6.6}, "range_in_decades": 0.5}, "250 °C": {"prefactor_THz": 20.0, "log10_of_the_rate_per_second": {"r²SCAN": 8.5, "HSE06": 8.3, "DD-PBE0": 8.3, "HISS": 8.3}, "range_in_decades": 0.2}, "400 °C": {"prefactor_THz": 19.0, "log10_of_the_rate_per_second": {"r²SCAN": 9.2, "HSE06": 9.2, "DD-PBE0": 9.1, "HISS": 9.2}, "range_in_decades": 0.1}}, "notes": ["Its rates count the other saddles given too, while the barrier and the prefactor beside them are those of r²SCAN's highest alone. A height over it is from single points at both saddles, as the search left them, with spin tested only at a narrow gap."]}, {"hop": "the vacancy moves", "saddles_on_the_way": 4, "film's_change": {"furthest_move": "O by 2.37 Å", "move_over_0.5_Å": "7 O and 1 In", "bonds_broken": "6 In–O", "bonds_made": "5 In–O"}, "saddle": {"its_unstable_mode_moves_most": "O", "moving_O's_metals": "W at 1.73 Å (4 O)", "atoms_within_3.5_Å_of_the_moving_O_xyz": "O 0.00 0.00 0.00; W -0.94 0.70 1.26; O -2.27 1.59 0.34; O 0.13 1.78 2.21; O -1.67 -0.56 2.29; In -1.92 1.00 -1.92; O 2.11 -1.83 -1.16; O -2.66 -0.90 -1.13; O 2.73 0.97 -1.11; In 2.33 2.30 0.55; O -0.30 2.04 -2.63; O 0.69 3.30 -0.18", "imaginary_wavenumber_cm⁻¹": 46}, "end": {"metals_about_the_emptied_site": "In2W"}, "end_over_the_start_eV": {"r²SCAN": 0.25, "HSE06": 0.17, "DD-PBE0": 0.17, "HISS": 0.19}, "barrier_eV": {"r²SCAN": 0.46, "HSE06": 0.38, "DD-PBE0": 0.38, "HISS": 0.36}, "barrier's_range_across_methods": {"eV": 0.1, "percent_of_their_mean": 24}, "zero-point_change_eV": 0.0, "other_saddles_that_slow_it": [{"over_r²SCAN's_highest_eV": {"r²SCAN": -0.08, "HSE06": 0.07, "DD-PBE0": 0.07, "HISS": 0.12}, "imaginary_wavenumber_cm⁻¹": 120, "zero-point_change_eV": -0.03, "prefactor_THz": {"100 °C": 21.0, "250 °C": 20.0, "400 °C": 19.0}}, {"over_r²SCAN's_highest_eV": {"r²SCAN": -0.12, "HSE06": 0.01, "DD-PBE0": 0.01, "HISS": 0.0}, "imaginary_wavenumber_cm⁻¹": 89, "zero-point_change_eV": -0.01, "prefactor_THz": {"100 °C": 1.5, "250 °C": 1.4, "400 °C": 1.4}}], "rates": {"100 °C": {"prefactor_THz": 19.0, "log10_of_the_rate_per_second": {"r²SCAN": 6.9, "HSE06": 6.8, "DD-PBE0": 6.7, "HISS": 6.6}, "range_in_decades": 0.3}, "250 °C": {"prefactor_THz": 21.0, "log10_of_the_rate_per_second": {"r²SCAN": 8.6, "HSE06": 8.3, "DD-PBE0": 8.3, "HISS": 8.3}, "range_in_decades": 0.3}, "400 °C": {"prefactor_THz": 22.0, "log10_of_the_rate_per_second": {"r²SCAN": 9.4, "HSE06": 9.2, "DD-PBE0": 9.1, "HISS": 9.2}, "range_in_decades": 0.3}}, "notes": ["Its rates count the other saddles given too, while the barrier and the prefactor beside them are those of r²SCAN's highest alone. A height over it is from single points at both saddles, as the search left them, with spin tested only at a narrow gap."]}], "notes": ["1 of the lowest hops didn't hold at the full cutoff.", "At the start, relaxing in HSE06 led to another structure, with a move of 0.8 Å, so that has no value."]}, {"charge": "0", "start": {"vacant_O_site_in_the_perfect_film": {"its_metals_(and_how_many_O_each_has)": "W at 1.76 Å (4 O), In at 2.30 Å (5 O)", "Bader_charge_e": -1.04, "electron's_potential_energy_over_the_mean_at_O_eV": -0.32}, "trapped_electrons": {"of_the_highest_filled_level": "In with 4 O has 23% (and gains 0.71 e), W with 4 O has 18% (and gains 0.35 e)", "closest_of_those_metals": "In–W at 2.80 Å, against 3.32 in the perfect film"}}, "search": "12 relaxations at neighbouring places, 14 NEBs and 14 saddles", "ionising": "It can give electrons to the conduction band. In r²SCAN the lowest such way found has its top 0.08 eV over the start. That is only an upper bound, and has no rate, since the band lies well over its true edge at this k-point.", "hops": "None with a converged saddle and its electrons trapped all the way was found within about 3.5 eV, which doesn't show that there is none.", "notes": ["The search went on past any minimum in which its electrons stayed on the same two metals, or in the same lone pair of a Sn, Sb or Ge, and counted that as its own site."]}], "note_on_the_runs": "A run of rough relaxations has up to four, with the time of all and the steps of the longest.", "run_times": ["rough r²SCAN relaxations of a search, in our DFT code, 13 runs (164 atoms): 200 to 2,002 s each on 4 vCPUs (AMD EPYC, Intel Xeon).", "rough r²SCAN bands, with their saddles and descents, in our DFT code, 72 runs (164 atoms): 209 to 9,862 s each on 4 vCPUs (AMD EPYC, Intel Xeon).", "r²SCAN saddle search and single point, in our DFT code, 3 runs (164 atoms): 693 to 882 s each on 8 vCPUs (AMD EPYC, Intel Xeon).", "single points in HSE06, DD-PBE0, HISS, with the search for lower states, in our DFT code, 5 runs (164 atoms): 45 to 55 s each on one H100.", "HSE06 saddle search and single point, in our DFT code, 2 runs (164 atoms): 36 to 55 s each on one H100.", "r²SCAN relaxation and single point, in our DFT code, 3 runs (164 atoms): 257 to 415 s each on 8 vCPUs (AMD EPYC, Intel Xeon).", "HSE06 relaxation and single point, in our DFT code, 3 runs (164 atoms): 25 to 33 s each on one H100.", "the whole cell's rough r²SCAN force constants, by finite differences, in our DFT code, 7 runs (164 atoms): 171 to 210 s each on one H100.", "single points in r²SCAN, HSE06, DD-PBE0, HISS, with the search for lower states, in our DFT code, 5 runs (164 atoms): 49 to 70 s each on one H100."]}